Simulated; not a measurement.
{"property": "energy of slip along a plane", "host": "Ni3Si", "host_structure": "L1₂", "slip": "slip by 1/2[1 1 0] on (0 0 1)", "series": ["The slip by 1/2[1 1 0] on (0 0 1) in L1₂ crystals", "Slip in L1₂ Ni3Si"], "definition": "It's the generalised stacking-fault energy: the excess over the perfect crystal, for each unit of area, as the crystal above a plane slips on that below. Its highest value is the unstable fault energy, and isn't a dislocation's Peierls barrier. On the straight path the atoms and the cell relax only along the normal. No atom relaxes along the vector, and the plane keeps its smallest cell, so a lower route may exist. Where the plane has unlike gaps between its layers of atoms, the curve is for one of them, which the structure shows.", "method": "r²SCAN, with plane waves and PAW, in a leaning periodic cell of 24 atoms with no vacuum, and one slip plane in its 21 Å. The learned potential PET-MAD mapped 99 shifts, up to 0.9 Å to either side of the straight path. It found no route over 4% lower, and r²SCAN's top fell by under 2% when it was shaken and freed sideways. The plane waves faded out smoothly about a cutoff of 480 eV, with Gaussian smearing of 0.2 eV, and energies are taken to zero width. It was relaxed on 10×10×2 k-points, and its energy is on 16×16×2. The DFT code's search for lower electronic states ran on each final structure, and included magnetic ones. PBEsol, RPBE and LDA repeated the highest points and the end as single points on r²SCAN's structures, at 360, 360 and 360 eV. The structures were scaled by 0.999 for PBEsol, 1.020 for RPBE and 0.990 for LDA, which brings the pure host to that functional's own volume. There is no spin–orbit coupling, and no vibration or temperature. Neighbours are listed out to 2.99 Å, or to 1.22 times the nearest one's distance if that is more.", "known_errors": "The energy of slip hasn't been checked against measurements. Cells half as long again moved six curves' tops by 0.3% on average. A search on a wider grid, with about four times the points, found no lower unbroken path for any of 20 curves drawn at random.", "geometry_r2SCAN": {"vector_in_the_printed_cells_ang": [-1.732, -1.732, 0.0], "its_length_ang": 2.45, "gap_between_the_atomic_planes_ang": 1.732}, "straight_path": {"highest_energy_mJ_per_m2": {"r2SCAN": 1638, "PBEsol": 1628, "RPBE": 1372, "LDA": 1676}, "agreement": "The methods agree on the sign. They span 304, or 19% of their mean size.", "its_share_of_the_vector": 0.58, "steepest_slope_r2SCAN_GPa": 18.88, "curve_r2SCAN": {"share_of_the_vector": [0.1, 0.2, 0.3, 0.4, 0.5, 0.58, 0.6, 0.7, 0.8, 0.9, 1.0], "energy_mJ_per_m2": [202, 638, 1068, 1394, 1589, 1638, 1634, 1502, 1192, 805, 608], "restoring_stress_GPa": [14.97, 18.76, 15.58, 10.31, 4.32, -1.01, -2.42, -9.76, -15.73, -14.25, 0.0], "expansion_along_the_normal_ang": [0.04, 0.11, 0.19, 0.25, 0.27, 0.27, 0.26, 0.22, 0.14, 0.05, 0.02], "shortest_distance_across_the_plane_ang": ["Ni–Ni 2.37", "Ni–Ni 2.34", "Ni–Ni 2.34", "Ni–Ni 2.35", "Ni–Ni 2.36", "Ni–Ni 2.36", "Ni–Ni 2.36", "Ni–Ni 2.36", "Si–Ni 2.34", "Si–Ni 2.34", "Si–Ni 2.42"]}, "at_the_highest_point_r2SCAN": {"on_the_coarser_mesh_mJ_per_m2": 1638, "nearest_inequivalent_atoms": [{"element": "Ni", "height_ang": -2.72, "neighbours_ang": "2 Si at 2.429, 8 Ni at 2.451, 2 Si at 2.456", "bader_charge_e": -0.16}, {"element": "Si", "height_ang": -1.02, "neighbours_ang": "2 Ni at 2.385, 4 Ni at 2.429, 4 Ni at 2.450", "bader_charge_e": 0.43}, {"element": "Ni", "height_ang": -0.99, "neighbours_ang": "2 Ni at 2.359, 4 Si at 2.450, 4 Ni at 2.451", "bader_charge_e": -0.15}, {"element": "Ni", "height_ang": 1.02, "neighbours_ang": "1 Ni at 2.359, 1 Si at 2.385, 2 Si at 2.424, 6 Ni at 2.449", "bader_charge_e": -0.14}, {"element": "Si", "height_ang": 2.71, "neighbours_ang": "4 Ni at 2.424, 4 Ni at 2.450, 4 Ni at 2.462", "bader_charge_e": 0.46}, {"element": "Ni", "height_ang": 2.75, "neighbours_ang": "4 Ni at 2.440, 4 Ni at 2.446, 4 Si at 2.450", "bader_charge_e": -0.16}], "cell_ang": [[3.464, 0.0, 0.0], [0.0, 3.464, 0.0], [-1.005, -1.005, 21.054]], "atoms_ang": ["Ni 0.000 1.732 0.806", "Ni 1.732 0.000 0.806", "Ni 1.732 1.732 2.538", "Si 0.000 0.000 2.538", "Ni 0.000 1.732 4.270", "Ni 1.732 0.000 4.270", "Ni 1.732 1.732 6.004", "Si 0.000 0.000 6.001", "Ni 0.000 1.732 7.742", "Ni 1.732 0.000 7.742", "Ni 1.732 1.732 9.476", "Si 0.000 0.000 9.446", "Ni 2.460 0.727 11.483", "Ni 0.727 2.460 11.483", "Ni 0.727 0.727 13.210", "Si 2.460 2.460 13.179", "Ni 2.460 0.727 14.929", "Ni 0.727 2.460 14.929", "Ni 0.727 0.727 16.664", "Si 2.460 2.460 16.659", "Ni 2.460 0.727 18.396", "Ni 0.727 2.460 18.396", "Ni 0.727 0.727 20.128", "Si 2.460 2.460 20.126"]}}, "energy_at_the_straight_path's_end_mJ_per_m2": {"r2SCAN": 608, "PBEsol": 626, "RPBE": 548, "LDA": 656}, "perfect_crystal_r2SCAN": {"space_group": "Pm-3m (221)", "unstrained_cell_to_which_the_indices_refer": {"a_ang": 3.464, "b_ang": 3.464, "c_ang": 3.464, "alpha": 90.0, "beta": 90.0, "gamma": 90.0}, "bulk_modulus_at_fixed_shape_and_sites_GPa": 240, "atoms": [{"element": "Ni", "neighbours_ang": "8 Ni at 2.450, 4 Si at 2.450", "bader_charge_e": -0.16}, {"element": "Si", "neighbours_ang": "12 Ni at 2.450", "bader_charge_e": 0.48}]}, "notes_on_the_results": {"doubts": ["For 4 of the structures r²SCAN's search found a state with moments on most atoms of an element, of up to 0.3 μB, and up to 0.5 meV an atom lower. The host isn't a magnet, so that was taken as the functional's error, and the state without spin is given."]}, "run_times": ["r²SCAN relaxation of the perfect crystal, in the DFT code (4 atoms): 31 s on 8 vCPUs (AMD EPYC).", "a search of paths of slip on the learned potential PET-MAD (16 atoms): 24 s on 16 vCPUs (Intel Xeon).", "r²SCAN single points of the perfect crystal, in the DFT code (24 atoms): 166 s on 8 vCPUs (AMD EPYC).", "r²SCAN relaxations and single points along a slip, in the DFT code, 3 runs (24 atoms): 348 to 2,924 s each on 16 vCPUs (AMD EPYC).", "PBEsol search for the perfect crystal's volume, in the DFT code (4 atoms): 7 s on 8 vCPUs (AMD EPYC).", "PBEsol single points on r²SCAN's structures, in the DFT code (24 atoms): 100 s on 16 vCPUs (AMD EPYC).", "RPBE search for the perfect crystal's volume, in the DFT code (4 atoms): 10 s on 8 vCPUs (AMD EPYC).", "RPBE single points on r²SCAN's structures, in the DFT code (24 atoms): 116 s on 16 vCPUs (AMD EPYC).", "LDA search for the perfect crystal's volume, in the DFT code (4 atoms): 8 s on 8 vCPUs (AMD EPYC).", "LDA single points on r²SCAN's structures, in the DFT code (24 atoms): 91 s on 16 vCPUs (AMD EPYC)."]}